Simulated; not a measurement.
{"material": "Pnma SnS(100) on R-3m MgAl₂Se₄(0001)", "family": "junctions of semiconductors and insulators", "design": {"substrate": "MgAl2Se4", "film": "SnS", "fit": 1}, "method": "One abrupt interface between two stoichiometric slabs in vacuum, at 0 K, with the film strained to the substrate. Indices are on the axes of each space group's standard setting. Each crystal was relaxed beforehand in r²SCAN+rVV10 in VASP. The learned potential PET-MAD ranked its faces and endings, and with D3 chose the arrangement, and but for magnetic metals and some other magnets set the film's thinning and inner displacements and each slab's far face, which DFT holds as they are. r²SCAN+rVV10 in our DFT code (PAW, 480 eV, dipole correction) relaxed up to 6 Å on each side of the interface, and the same atoms of each slab alone, for up to three pairs of endings. The values are those of the pair with the highest work of separation less the cost of its two cuts, which is the potential's less what the bare slabs gain in DFT. Band edges are those of the unstrained bulk crystals in HSE06, plus any spin–orbit shift, lined up by the atoms' potentials in each slab's middle, and followed to the interface along any field there. The spin–orbit shifts of MgAl₂Se₄ and SnS are from r²SCAN in VASP.", "check_against_measurements": {"summary": "The valence offsets were compared with published measurements on 103 pairs, whatever face was measured, and the conduction offsets on 40, many of them derived from measured gaps. They were 0.91 and 0.93 eV off (root mean square). Half of the valence offsets were within 0.38 eV, but 19 missed by over 1 eV, and the worst by 3.9 eV. Sorted afterwards, those with a face that is said to be made neutral by a partly filled plane, or with a warning of a field, did no better than predicting no change, and those with a gap of over 6 eV were about 1.2 eV off. The work and the dipole are unchecked. About a fifth of the library was added after this comparison: most of its magnets, ordered alloys and semimetals, every crystal of over 24 atoms, and those with Pr, Nd or a noble gas.", "properties": {"valence offset": {"bar": "missed, with a mean error in a change of 0.92 eV, against a bar of 0.35 and 1.76 for predicting no change", "least_change_taken_as_resolved": "0.95 eV"}, "conduction offset": {"bar": "missed, with a mean error in a change of 0.70 eV, against a bar of 0.35 and 1.42 for predicting no change", "least_change_taken_as_resolved": "0.95 eV"}}}, "known_limit": "Our DFT code often warns that a k-mesh, which is shifted off Γ, lacks the crystal's symmetry. For 107 bulk crystals with that warning, the HSE06 gaps were within 0.1 eV of VASP's. Its effect on the slabs is untested.", "warnings": ["Nothing tests how far the two crystals would react in time, or whether this interface could be grown. Other faces, endings or oxygen contents can give very different values."], "caution": "Some of these results are doubtful; see the notes after them.", "substrate": {"formula": "MgAl2Se4", "space_group": "R-3m", "lattice_lengths_A": [3.874, 3.874, 38.571], "face": "(0001)", "cells_in_the_ending": 1, "outer_planes_before_relaxing": "Se, Al at 1.1 Å", "on_the_relaxed_bare_face": "each element's outermost atom lies at a depth of 0.0 Å for Se, 1.1 Å for Al and 4.8 Å for Mg", "hse06_gap_eV": 1.96, "r2scan_rvv10_gap_without_spin_orbit_coupling_eV": 1.75, "spin_orbit_coupling_included": true, "bare_ionisation_energy_eV": 5.38, "bare_electron_affinity_eV": 3.43}, "film": {"formula": "SnS", "space_group": "Pnma", "lattice_lengths_A": [11.164, 3.962, 4.426], "face": "(100)", "cells_in_the_ending": 1, "outer_planes_before_relaxing": "Sn, S at 0.3 Å, S at 2.6 Å, Sn at 2.9 Å", "on_the_relaxed_bare_face": "each element's outermost atom lies at a depth of 0.0 Å for Sn and 0.4 Å for S", "note": "The lattice lengths are the unstrained crystal's, and the bare levels the strained film's.", "hse06_gap_eV": 1.13, "r2scan_rvv10_gap_without_spin_orbit_coupling_eV": 1.05, "spin_orbit_coupling_included": true, "bare_ionisation_energy_eV": 4.7, "bare_electron_affinity_eV": 3.57}, "fit": "3 cells of SnS(100) on 4 of MgAl₂Se₄(0001), with [010] along [1-210], in 52.0 Å² and 104 atoms; the film is strained by +1.1% and −2.2% in the plane and +0.5% along its normal", "values": {"valence_offset_eV": 0.81, "conduction_offset_eV": -0.02, "work_of_separation_J_per_m2": 0.25, "shortest_distance_across_A": 3.59, "interface_dipole_eV": 0.13, "alignment": "between types I and II, as the two conduction edges are nearly level"}, "standard_errors": {}, "definitions": {"valence_offset_eV": "The film's valence edge less the substrate's.", "conduction_offset_eV": "The film's conduction edge less the substrate's.", "work_of_separation_J_per_m2": "The energy to part the interface into two relaxed slabs, with the film still strained.", "shortest_distance_across_A": "The shortest distance between an atom of the substrate and one of the film.", "interface_dipole_eV": "How far joining raises the film's levels against the substrate's, from where a common vacuum level puts them."}, "search": ["the learned potential PET-MAD, with D3's dispersion, relaxed 32 placings, and has a work of separation of 0.25 J/m² for this one", "MgAl₂Se₄ ends, before relaxing and in one cell of its face, in Se, Al at 1.1 Å", "SnS ends, before relaxing and in one cell of its face, in Sn, S at 0.3 Å, S at 2.6 Å, Sn at 2.9 Å"], "other_endings": [], "bonding": "shortest distance across 3.59 Å (Sn–Se, the film's atom first); contacts within 1.17 times their covalent radii and 0.7 Å of both atoms' shortest: none", "structure": {"cell_A": [[3.874, 0.0, 0.0], [0.0, 13.42, 0.0], [0.0, 0.0, 60.48]], "symbols": "Se Al Se Mg Se Al Se Se Al Se Mg Se Al Se Se Al Se Mg Se Al Se Se Al Se Mg Se Al Se Se Al Se Mg Se Al Se Se Al Se Mg Se Al Se Se Al Se Mg Se Al Se Se Al Se Mg Se Al Se Sn S S Sn Sn S S Sn Sn S S Sn Sn S S Sn Sn S S Sn Sn S S Sn Sn S S Sn Sn S S Sn Sn S S Sn Sn S S Sn Sn S S Sn Sn S S Sn", "substrate_atoms": 56, "positions_from_the_learned_potential_A": [[1.94, 1.1, 7.42], [0.0, 2.22, 8.48], [0.0, 2.24, 10.77], [1.94, 1.12, 12.2], [1.94, 3.36, 13.63], [3.87, 0.0, 15.92], [1.94, 1.12, 16.97], [1.94, 3.36, 20.29], [1.94, 1.12, 21.34], [1.94, 1.12, 23.62], [0.0, 0.0, 25.06], [0.0, 2.23, 26.5], [0.01, 2.24, 28.78], [0.01, 13.4, 29.81], [0.0, 4.46, 7.42], [1.94, 5.58, 8.48], [1.94, 5.59, 10.77], [3.87, 4.47, 12.2], [3.87, 6.71, 13.63], [1.94, 3.36, 15.92], [0.0, 4.47, 16.97], [3.87, 6.71, 20.29], [3.87, 4.47, 21.34], [0.0, 4.47, 23.62], [1.94, 3.36, 25.06], [1.94, 5.59, 26.51], [1.95, 5.6, 28.79], [1.95, 3.36, 29.85], [1.94, 7.81, 7.42], [0.0, 8.93, 8.48], [0.0, 8.95, 10.77], [1.94, 7.83, 12.2], [1.94, 10.07, 13.63], [3.87, 6.71, 15.92], [1.94, 7.83, 16.97], [1.94, 10.07, 20.29], [1.94, 7.83, 21.34], [1.94, 7.83, 23.62], [0.0, 6.71, 25.06], [0.0, 8.95, 26.5], [0.01, 8.94, 28.77], [0.01, 6.72, 29.85], [0.0, 11.17, 7.42], [1.94, 12.29, 8.48], [1.94, 12.3, 10.77], [3.87, 11.18, 12.2], [3.87, 13.42, 13.63], [1.94, 10.07, 15.92], [0.0, 11.18, 16.97], [3.87, 13.42, 20.29], [3.87, 11.18, 21.34], [0.0, 11.18, 23.62], [1.94, 10.07, 25.06], [1.94, 12.3, 26.49], [1.94, 12.28, 28.77], [1.94, 10.06, 29.84], [2.0, 10.48, 53.06], [0.06, 12.23, 52.69], [1.99, 10.01, 50.49], [0.06, 12.73, 50.13], [2.0, 11.65, 47.44], [0.06, 0.97, 47.08], [2.0, 12.15, 44.84], [0.06, 0.47, 44.48], [2.0, 10.53, 41.82], [0.06, 12.27, 41.47], [2.0, 10.03, 39.22], [0.06, 12.77, 38.87], [1.99, 11.68, 36.13], [0.06, 0.97, 35.92], [1.99, 12.2, 33.58], [0.05, 0.57, 33.31], [2.0, 6.01, 53.06], [0.06, 7.76, 52.69], [1.99, 5.53, 50.49], [0.06, 8.26, 50.13], [2.0, 7.18, 47.44], [0.06, 9.92, 47.08], [2.0, 7.68, 44.84], [0.06, 9.41, 44.48], [2.0, 6.06, 41.82], [0.06, 7.79, 41.47], [2.0, 5.56, 39.22], [0.06, 8.3, 38.87], [1.98, 7.22, 36.14], [0.05, 9.92, 35.79], [1.98, 7.67, 33.57], [0.05, 9.43, 33.22], [2.0, 1.53, 53.06], [0.06, 3.29, 52.69], [1.99, 1.06, 50.49], [0.06, 3.79, 50.13], [2.0, 2.71, 47.44], [0.06, 5.44, 47.08], [2.0, 3.2, 44.84], [0.06, 4.94, 44.48], [2.0, 1.58, 41.82], [0.06, 3.32, 41.47], [2.0, 1.09, 39.22], [0.06, 3.82, 38.87], [1.99, 2.71, 36.24], [0.05, 5.46, 35.84], [1.99, 3.18, 33.69], [0.05, 4.93, 33.28]], "relaxed_positions_A": [[1.94, 1.1, 7.42], [0.0, 2.22, 8.48], [0.0, 2.24, 10.77], [1.94, 1.12, 12.2], [1.94, 3.36, 13.63], [3.87, 0.0, 15.92], [1.94, 1.12, 16.97], [1.94, 3.36, 20.29], [1.94, 1.12, 21.34], [1.94, 1.12, 23.62], [0.0, 0.0, 25.06], [0.0, 2.24, 26.5], [0.0, 2.25, 28.79], [0.0, 13.41, 29.8], [0.0, 4.46, 7.42], [1.94, 5.58, 8.48], [1.94, 5.59, 10.77], [3.87, 4.47, 12.2], [3.87, 6.71, 13.63], [1.94, 3.36, 15.92], [0.0, 4.47, 16.97], [3.87, 6.71, 20.29], [3.87, 4.47, 21.34], [0.0, 4.47, 23.62], [1.94, 3.36, 25.06], [1.94, 5.59, 26.5], [1.94, 5.61, 28.8], [1.94, 3.36, 29.86], [1.94, 7.81, 7.42], [0.0, 8.93, 8.48], [0.0, 8.95, 10.77], [1.94, 7.83, 12.2], [1.94, 10.07, 13.63], [3.87, 6.71, 15.92], [1.94, 7.83, 16.97], [1.94, 10.07, 20.29], [1.94, 7.83, 21.34], [1.94, 7.83, 23.62], [0.0, 6.71, 25.06], [0.0, 8.95, 26.49], [0.01, 8.95, 28.78], [0.0, 6.73, 29.85], [0.0, 11.17, 7.42], [1.94, 12.29, 8.48], [1.94, 12.3, 10.77], [3.87, 11.18, 12.2], [3.87, 13.42, 13.63], [1.94, 10.07, 15.92], [0.0, 11.18, 16.97], [3.87, 13.42, 20.29], [3.87, 11.18, 21.34], [0.0, 11.18, 23.62], [1.94, 10.07, 25.06], [1.94, 12.3, 26.48], [1.94, 12.29, 28.76], [1.94, 10.07, 29.83], [1.99, 10.49, 53.06], [0.05, 12.24, 52.69], [1.99, 10.02, 50.49], [0.05, 12.74, 50.14], [1.99, 11.66, 47.45], [0.06, 0.98, 47.08], [2.0, 12.16, 44.85], [0.06, 0.48, 44.49], [2.0, 10.54, 41.83], [0.06, 12.28, 41.48], [1.99, 10.04, 39.23], [0.06, 12.78, 38.88], [2.0, 11.63, 36.16], [0.06, 0.91, 35.93], [2.0, 12.18, 33.59], [0.06, 0.55, 33.34], [1.99, 6.02, 53.06], [0.05, 7.77, 52.69], [1.99, 5.54, 50.49], [0.05, 8.27, 50.14], [1.99, 7.19, 47.45], [0.06, 9.93, 47.08], [2.0, 7.69, 44.85], [0.06, 9.42, 44.49], [2.0, 6.07, 41.83], [0.06, 7.8, 41.48], [1.99, 5.57, 39.23], [0.06, 8.31, 38.88], [2.0, 7.18, 36.17], [0.06, 9.87, 35.79], [1.99, 7.65, 33.58], [0.06, 9.41, 33.23], [1.99, 1.54, 53.06], [0.05, 3.3, 52.69], [1.99, 1.07, 50.49], [0.05, 3.8, 50.14], [1.99, 2.72, 47.45], [0.06, 5.45, 47.08], [2.0, 3.21, 44.85], [0.06, 4.95, 44.49], [2.0, 1.59, 41.83], [0.06, 3.33, 41.48], [1.99, 1.1, 39.23], [0.06, 3.83, 38.88], [2.0, 2.67, 36.29], [0.06, 5.42, 35.85], [2.0, 3.17, 33.72], [0.06, 4.91, 33.31]], "largest_force_eV_per_A": 0.077}, "notes_on_the_results": {"warnings": ["The comparison with measurements had no search of the whole zone, and took every spin–orbit shift from r²SCAN, so it doesn't test how the edges of SnS are found here."]}, "run_times": ["structure search with the learned potential PET-MAD and D3 (104 atoms): 125 s on 16 vCPUs (AMD EPYC).", "r²SCAN+rVV10 potentials and edges of a bulk crystal in our DFT code, 2 runs (7 to 8 atoms): 8 to 10 s each on 16 vCPUs (AMD EPYC, Intel Xeon).", "HSE06 band edges of a bulk crystal in our DFT code, 2 runs (7 to 8 atoms): 10 to 20 s each on 16 vCPUs (AMD EPYC, Intel Xeon).", "r²SCAN+rVV10 relaxation of a slab in our DFT code, 3 runs (48 to 104 atoms): 47 to 348 s each on 16 vCPUs (Intel Xeon).", "r²SCAN+rVV10 single point of a slab in our DFT code, 3 runs (48 to 104 atoms): 34 to 149 s each on 16 vCPUs (AMD EPYC, Intel Xeon).", "HSE06 band edges of MgAl₂Se₄, at listed points and over the zone, in our DFT code (7 atoms): 17 s on 16 vCPUs (AMD EPYC).", "HSE06 band edges of SnS, at listed points and over the zone, in our DFT code (8 atoms): 13 s on 16 vCPUs (AMD EPYC)."]}